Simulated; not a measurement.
{"material": "I-43m Li₃NbO₄(100) on Fm-3m CaS(100)", "family": "junctions of semiconductors and insulators", "design": {"substrate": "CaS", "film": "Li3NbO4", "fit": 1}, "method": "One abrupt interface between two stoichiometric slabs in vacuum, at 0 K, with the film strained to the substrate. Indices are on the axes of each space group's standard setting. Each crystal was relaxed beforehand in r²SCAN+rVV10 in VASP. The learned potential PET-MAD ranked its faces and endings, and with D3 chose the arrangement, and but for magnetic metals and some other magnets set the film's thinning and inner displacements and each slab's far face, which DFT holds as they are. r²SCAN+rVV10 in our DFT code (PAW, 480 eV, dipole correction) relaxed up to 6 Å on each side of the interface, and the same atoms of each slab alone, for up to three pairs of endings. The values are those of the pair with the highest work of separation less the cost of its two cuts, which is the potential's less what the bare slabs gain in DFT. Band edges are those of the unstrained bulk crystals in HSE06, plus any spin–orbit shift from r²SCAN in VASP, lined up by the atoms' potentials in each slab's middle, and followed to the interface along any field there.", "check_against_measurements": {"summary": "The valence offsets were compared with published measurements on 103 pairs, whatever face was measured, and the conduction offsets on 40, many of them derived from measured gaps. They were 0.91 and 0.93 eV off (root mean square). Half of the valence offsets were within 0.38 eV, but 19 missed by over 1 eV, and the worst by 3.9 eV. Sorted afterwards, those with a face that is said to be made neutral by a partly filled plane, or with a warning of a field, did no better than predicting no change, and those with a gap of over 6 eV were about 1.2 eV off. The work and the dipole are unchecked. About a fifth of the library was added after this comparison: most of its magnets, ordered alloys and semimetals, every crystal of over 24 atoms, and those with Pr, Nd or a noble gas.", "properties": {"valence offset": {"bar": "missed, with a mean error in a change of 0.92 eV, against a bar of 0.35 and 1.76 for predicting no change", "least_change_taken_as_resolved": "0.95 eV"}, "conduction offset": {"bar": "missed, with a mean error in a change of 0.70 eV, against a bar of 0.35 and 1.42 for predicting no change", "least_change_taken_as_resolved": "0.95 eV"}}}, "known_limit": "Our DFT code often warns that a k-mesh, which is shifted off Γ, lacks the crystal's symmetry. For 107 bulk crystals with that warning, the HSE06 gaps were within 0.1 eV of VASP's. Its effect on the slabs is untested.", "warnings": ["Only those faces of Li₃NbO₄ that have small cells were tried, so it may have one of lower energy.", "Nothing tests how far the two crystals would react in time, or whether this interface could be grown. Other faces, endings or oxygen contents can give very different values."], "substrate": {"formula": "CaS", "space_group": "Fm-3m", "lattice_lengths_A": [5.684, 5.684, 5.684], "face": "(100)", "cells_in_the_ending": 1, "outer_planes_before_relaxing": "CaS, CaS at 2.8 Å", "on_the_relaxed_bare_face": "each element's outermost atom lies at a depth of 0.0 Å for S and 0.1 Å for Ca", "hse06_gap_eV": 3.4, "r2scan_rvv10_gap_without_spin_orbit_coupling_eV": 2.75, "spin_orbit_coupling_included": false, "bare_ionisation_energy_eV": 5.45, "bare_electron_affinity_eV": 2.06}, "film": {"formula": "Li3NbO4", "space_group": "I-43m", "lattice_lengths_A": [8.359, 8.359, 8.359], "face": "(100)", "cells_in_the_ending": 1, "outer_planes_before_relaxing": "Li₆Nb₂O₈, Li₆Nb₂O₈ at 2.3 Å", "on_the_relaxed_bare_face": "each element's outermost atom lies at a depth of 0.0 Å for O, 0.0 Å for Li and 0.4 Å for Nb", "note": "The lattice lengths are the unstrained crystal's, and the bare levels the strained film's.", "hse06_gap_eV": 5.48, "r2scan_rvv10_gap_without_spin_orbit_coupling_eV": 4.44, "spin_orbit_coupling_included": true, "bare_ionisation_energy_eV": 7.15, "bare_electron_affinity_eV": 1.67}, "fit": "1 cell of Li₃NbO₄(100) on 4 of CaS(100), with [001] along [011], in 64.6 Å² and 216 atoms; the film is strained by −3.8% and −3.8% in the plane and +4.2% along its normal", "values": {"valence_offset_eV": -2.05, "conduction_offset_eV": 0.04, "work_of_separation_J_per_m2": 0.57, "shortest_distance_across_A": 2.48, "interface_dipole_eV": -0.35, "alignment": "between types I and II, as the two conduction edges are nearly level"}, "standard_errors": {}, "definitions": {"valence_offset_eV": "The film's valence edge less the substrate's.", "conduction_offset_eV": "The film's conduction edge less the substrate's.", "work_of_separation_J_per_m2": "The energy to part the interface into two relaxed slabs, with the film still strained.", "shortest_distance_across_A": "The shortest distance between an atom of the substrate and one of the film.", "interface_dipole_eV": "How far joining raises the film's levels against the substrate's, from where a common vacuum level puts them."}, "search": ["the learned potential PET-MAD, with D3's dispersion, relaxed 32 placings, and has a work of separation of 0.69 J/m² for this one", "CaS ends, before relaxing and in one cell of its face, in CaS, CaS at 2.8 Å", "Li₃NbO₄ ends, before relaxing and in one cell of its face, in Li₆Nb₂O₈, Li₆Nb₂O₈ at 2.3 Å"], "other_endings": [], "bonding": "shortest distance across 2.48 Å (O–Ca, the film's atom first); contacts within 1.17 times their covalent radii and 0.7 Å of both atoms' shortest: O–Ca 4.6 per nm² at 2.48–2.50 Å, Li–Ca 3.1 per nm² at 3.46–3.47 Å", "structure": {"cell_A": [[8.039, 0.0, 0.0], [0.0, 8.039, 0.0], [0.0, 0.0, 53.76]], "symbols": "Ca S Ca S Ca S Ca S Ca S Ca S Ca S Ca S Ca S Ca S Ca S Ca S Ca S Ca S Ca S Ca S Ca S Ca S Ca S Ca S Ca S Ca S Ca S Ca S Ca S Ca S Ca S Ca S Li Li O O Li Li Li Li O O O O O O Nb Nb Nb Nb O O O O O O Li Li Li Li O O Li Li Li Li O O Li Li Li Li O O O O O O Nb Nb Nb Nb O O O O O O Li Li Li Li O O Li Li Li Li O O Li Li Li Li O O O O O O Nb Nb Nb Nb O O O O O O Li Li Li Li O O Li Li Li Li O O Li Li Li Li O O O O O O Nb Nb Nb Nb O O O O O O Li Li Li Li O O Li Li Li Li O O Li Li Li Li O O O O O O Nb Nb Nb Nb O O O O O O Li Li Li Li O O Li Li", "substrate_atoms": 56, "positions_from_the_learned_potential_A": [[0.0, 8.04, 7.03], [2.01, 2.01, 6.95], [2.01, 2.01, 9.79], [0.0, 8.04, 9.83], [0.0, 0.0, 12.65], [2.01, 2.01, 12.65], [2.01, 2.01, 15.49], [0.0, 0.0, 15.49], [0.0, 0.0, 18.33], [2.01, 2.01, 18.33], [2.0, 2.01, 21.2], [0.0, 0.01, 21.16], [8.03, 8.04, 24.01], [2.02, 2.03, 24.05], [0.0, 4.02, 7.03], [2.01, 6.03, 6.95], [2.01, 6.03, 9.79], [0.0, 4.02, 9.83], [0.0, 4.02, 12.65], [2.01, 6.03, 12.65], [2.01, 6.03, 15.49], [0.0, 4.02, 15.49], [0.0, 4.02, 18.33], [2.01, 6.03, 18.33], [2.0, 6.03, 21.19], [8.04, 4.02, 21.16], [8.02, 4.03, 24.02], [2.01, 6.02, 24.01], [4.02, 8.04, 7.03], [6.03, 2.01, 6.95], [6.03, 2.01, 9.79], [4.02, 8.04, 9.83], [4.02, 0.0, 12.65], [6.03, 2.01, 12.65], [6.03, 2.01, 15.49], [4.02, 0.0, 15.49], [4.02, 0.0, 18.33], [6.03, 2.01, 18.33], [6.03, 2.0, 21.19], [4.01, 0.0, 21.16], [4.02, 8.03, 24.02], [6.01, 2.01, 24.01], [4.02, 4.02, 7.03], [6.03, 6.03, 6.95], [6.03, 6.03, 9.79], [4.02, 4.02, 9.83], [4.02, 4.02, 12.65], [6.03, 6.03, 12.65], [6.03, 6.03, 15.49], [4.02, 4.02, 15.49], [4.02, 4.02, 18.33], [6.03, 6.03, 18.33], [6.03, 6.04, 21.18], [4.02, 4.02, 21.15], [4.03, 4.03, 23.91], [6.01, 6.02, 23.97], [8.02, 0.0, 46.77], [6.03, 6.05, 46.76], [2.1, 3.94, 46.79], [3.91, 2.12, 46.81], [3.98, 7.95, 46.74], [2.04, 6.14, 46.73], [6.12, 2.06, 46.73], [7.94, 4.0, 46.73], [4.0, 5.95, 46.76], [2.02, 0.1, 46.76], [0.08, 2.04, 46.76], [5.94, 4.01, 46.76], [6.02, 0.01, 46.47], [8.03, 6.04, 46.47], [1.92, 1.94, 46.41], [4.1, 4.12, 46.41], [0.12, 5.91, 44.62], [5.89, 0.14, 44.62], [4.02, 4.04, 44.55], [1.99, 2.01, 44.54], [8.03, 4.07, 44.4], [6.02, 1.99, 44.4], [4.05, 0.02, 44.4], [1.97, 6.04, 44.4], [8.0, 2.14, 44.34], [6.05, 3.92, 44.34], [2.12, 8.02, 44.34], [3.9, 6.08, 44.34], [7.98, 8.0, 44.3], [6.08, 6.1, 44.3], [2.03, 4.0, 44.19], [3.98, 2.05, 44.18], [3.99, 4.01, 42.47], [2.03, 2.05, 42.46], [6.08, 8.0, 42.39], [7.97, 6.1, 42.39], [8.0, 3.92, 42.34], [6.05, 2.13, 42.34], [2.11, 6.07, 42.34], [3.9, 8.02, 42.34], [8.03, 1.99, 42.29], [6.02, 4.07, 42.29], [4.05, 6.04, 42.29], [1.96, 0.02, 42.29], [2.01, 4.02, 42.13], [4.0, 2.04, 42.14], [5.9, 5.92, 42.09], [0.11, 0.14, 42.09], [4.14, 1.9, 40.27], [1.88, 4.16, 40.26], [8.02, 0.01, 40.22], [6.03, 6.05, 40.22], [4.02, 0.06, 40.06], [2.0, 6.0, 40.06], [0.03, 4.03, 40.06], [5.98, 2.03, 40.06], [3.98, 6.16, 40.02], [2.03, 7.94, 40.02], [6.14, 4.01, 40.02], [7.92, 2.04, 40.02], [3.95, 3.98, 39.95], [2.06, 2.08, 39.96], [6.05, 8.02, 39.86], [8.0, 6.08, 39.86], [8.0, 8.03, 38.13], [6.05, 6.07, 38.13], [2.05, 3.97, 38.05], [3.96, 2.09, 38.04], [3.99, 7.94, 37.98], [2.02, 6.16, 37.98], [6.14, 2.06, 37.98], [7.92, 4.0, 37.98], [4.01, 6.0, 37.94], [2.0, 0.06, 37.94], [0.04, 2.02, 37.94], [5.98, 4.04, 37.94], [6.03, 0.0, 37.78], [8.02, 6.06, 37.78], [1.88, 1.9, 37.73], [4.13, 4.16, 37.73], [0.12, 5.92, 35.91], [5.89, 0.14, 35.91], [4.0, 4.03, 35.86], [2.01, 2.03, 35.86], [8.04, 4.08, 35.71], [6.02, 1.98, 35.7], [4.05, 0.01, 35.7], [1.96, 6.05, 35.7], [8.0, 2.14, 35.66], [6.05, 3.92, 35.67], [2.12, 8.03, 35.66], [3.9, 6.06, 35.66], [7.97, 8.0, 35.6], [6.08, 6.09, 35.6], [2.03, 4.0, 35.51], [3.98, 2.06, 35.51], [3.98, 4.01, 33.78], [2.03, 2.05, 33.77], [6.07, 7.99, 33.69], [7.98, 6.11, 33.69], [8.01, 3.92, 33.62], [6.04, 2.14, 33.62], [2.12, 6.08, 33.62], [3.9, 8.02, 33.62], [8.03, 1.98, 33.59], [6.02, 4.08, 33.58], [4.05, 6.04, 33.58], [1.96, 0.02, 33.58], [2.01, 4.02, 33.42], [4.0, 2.04, 33.43], [5.9, 5.92, 33.37], [0.11, 0.14, 33.38], [4.14, 1.91, 31.56], [1.89, 4.16, 31.56], [8.01, 8.03, 31.5], [6.03, 6.05, 31.5], [4.02, 0.06, 31.36], [2.0, 6.0, 31.35], [0.03, 4.04, 31.36], [5.98, 2.02, 31.35], [4.0, 6.13, 31.31], [2.03, 7.93, 31.35], [6.12, 4.02, 31.3], [7.9, 2.06, 31.34], [3.96, 3.98, 31.21], [2.06, 2.08, 31.26], [6.03, 8.01, 31.2], [7.99, 6.06, 31.21], [7.99, 8.01, 29.55], [6.05, 6.07, 29.26], [2.05, 3.97, 29.32], [3.95, 2.07, 29.32], [3.98, 7.92, 29.43], [2.01, 6.14, 29.23], [6.12, 2.03, 29.23], [7.9, 4.0, 29.42], [4.0, 5.99, 29.2], [1.99, 0.03, 29.26], [0.01, 2.01, 29.27], [5.97, 4.02, 29.2], [5.98, 0.02, 29.04], [8.04, 6.0, 29.04], [1.86, 1.88, 29.07], [4.13, 4.15, 29.0], [0.1, 5.96, 27.17], [5.94, 0.12, 27.18], [4.01, 4.03, 27.1], [1.98, 2.0, 27.22], [0.03, 4.19, 26.51], [6.13, 1.96, 27.13], [4.17, 0.04, 26.51], [1.95, 6.14, 27.13], [0.01, 2.18, 26.86], [6.06, 3.95, 26.98], [2.17, 0.03, 26.88], [3.94, 6.08, 26.98], [7.86, 7.88, 26.48], [6.1, 6.12, 27.15], [2.04, 3.98, 26.8], [3.95, 2.06, 26.79]], "relaxed_positions_A": [[0.0, 8.04, 7.03], [2.01, 2.01, 6.95], [2.01, 2.01, 9.79], [0.0, 8.04, 9.83], [0.0, 0.0, 12.65], [2.01, 2.01, 12.65], [2.01, 2.01, 15.49], [0.0, 0.0, 15.49], [0.0, 0.0, 18.33], [2.01, 2.01, 18.33], [2.01, 2.01, 21.19], [0.01, 0.01, 21.17], [8.04, 8.04, 24.0], [2.04, 2.04, 24.09], [0.0, 4.02, 7.03], [2.01, 6.03, 6.95], [2.01, 6.03, 9.79], [0.0, 4.02, 9.83], [0.0, 4.02, 12.65], [2.01, 6.03, 12.65], [2.01, 6.03, 15.49], [0.0, 4.02, 15.49], [0.0, 4.02, 18.33], [2.01, 6.03, 18.33], [2.0, 6.04, 21.17], [8.04, 4.02, 21.17], [8.03, 4.04, 24.0], [2.02, 6.03, 24.02], [4.02, 8.04, 7.03], [6.03, 2.01, 6.95], [6.03, 2.01, 9.79], [4.02, 8.04, 9.83], [4.02, 0.0, 12.65], [6.03, 2.01, 12.65], [6.03, 2.01, 15.49], [4.02, 0.0, 15.49], [4.02, 0.0, 18.33], [6.03, 2.01, 18.33], [6.04, 2.01, 21.17], [4.02, 0.01, 21.17], [4.03, 8.03, 24.0], [6.02, 2.02, 24.02], [4.02, 4.02, 7.03], [6.03, 6.03, 6.95], [6.03, 6.03, 9.79], [4.02, 4.02, 9.83], [4.02, 4.02, 12.65], [6.03, 6.03, 12.65], [6.03, 6.03, 15.49], [4.02, 4.02, 15.49], [4.02, 4.02, 18.33], [6.03, 6.03, 18.33], [6.04, 6.04, 21.16], [4.02, 4.02, 21.14], [4.04, 4.05, 23.88], [6.03, 6.03, 23.98], [8.02, -0.01, 46.82], [6.03, 6.04, 46.81], [2.09, 3.93, 46.84], [3.91, 2.11, 46.85], [3.98, 7.94, 46.78], [2.03, 6.13, 46.77], [6.12, 2.04, 46.78], [7.93, 3.99, 46.77], [3.99, 5.94, 46.81], [2.01, 0.09, 46.8], [0.08, 2.03, 46.81], [5.93, 4.0, 46.8], [6.02, 0.0, 46.52], [8.02, 6.03, 46.52], [1.91, 1.92, 46.45], [4.1, 4.11, 46.46], [0.12, 5.9, 44.66], [5.89, 0.13, 44.66], [4.02, 4.03, 44.59], [1.99, 2.0, 44.59], [8.03, 4.06, 44.45], [6.01, 1.98, 44.45], [4.04, 0.01, 44.45], [1.96, 6.03, 44.45], [8.0, 2.13, 44.38], [6.05, 3.91, 44.39], [2.11, 8.01, 44.38], [3.89, 6.06, 44.38], [7.97, 7.99, 44.35], [6.07, 6.09, 44.35], [2.02, 3.99, 44.23], [3.98, 2.04, 44.23], [3.98, 4.0, 42.51], [2.02, 2.03, 42.51], [6.07, 7.99, 42.44], [7.97, 6.09, 42.44], [8.0, 3.91, 42.38], [6.04, 2.12, 42.38], [2.1, 6.06, 42.38], [3.9, 8.01, 42.38], [8.03, 1.97, 42.34], [6.01, 4.06, 42.33], [4.05, 6.03, 42.33], [1.96, 0.01, 42.33], [2.0, 4.01, 42.18], [4.0, 2.03, 42.18], [5.89, 5.91, 42.13], [0.11, 0.13, 42.13], [4.13, 1.89, 40.31], [1.87, 4.15, 40.31], [8.01, -0.0, 40.26], [6.03, 6.04, 40.26], [4.01, 0.05, 40.11], [1.99, 5.99, 40.1], [0.03, 4.02, 40.1], [5.97, 2.02, 40.1], [3.98, 6.15, 40.06], [2.03, 7.93, 40.07], [6.13, 4.0, 40.06], [7.91, 2.03, 40.06], [3.94, 3.97, 40.0], [2.06, 2.06, 40.0], [6.04, 8.01, 39.91], [8.0, 6.07, 39.91], [7.99, 8.02, 38.18], [6.05, 6.06, 38.17], [2.05, 3.96, 38.09], [3.95, 2.08, 38.09], [3.98, 7.93, 38.02], [2.02, 6.15, 38.02], [6.13, 2.05, 38.02], [7.91, 3.99, 38.02], [4.0, 5.99, 37.99], [2.0, 0.05, 37.99], [0.03, 2.01, 37.98], [5.97, 4.03, 37.98], [6.02, -0.01, 37.82], [8.02, 6.05, 37.83], [1.87, 1.89, 37.78], [4.13, 4.15, 37.78], [0.11, 5.91, 35.96], [5.89, 0.13, 35.95], [3.99, 4.02, 35.91], [2.01, 2.02, 35.91], [8.03, 4.07, 35.75], [6.01, 1.97, 35.75], [4.05, 0.0, 35.75], [1.95, 6.03, 35.74], [8.0, 2.13, 35.71], [6.05, 3.91, 35.71], [2.11, 8.02, 35.71], [3.89, 6.05, 35.71], [7.96, 7.99, 35.64], [6.08, 6.08, 35.64], [2.02, 3.99, 35.55], [3.98, 2.05, 35.55], [3.97, 4.0, 33.82], [2.03, 2.04, 33.82], [6.07, 7.98, 33.74], [7.97, 6.1, 33.73], [8.0, 3.91, 33.67], [6.04, 2.13, 33.67], [2.11, 6.07, 33.67], [3.89, 8.01, 33.67], [8.02, 1.97, 33.63], [6.02, 4.07, 33.63], [4.05, 6.03, 33.63], [1.95, 0.01, 33.62], [2.0, 4.01, 33.47], [4.0, 2.03, 33.47], [5.89, 5.91, 33.42], [0.11, 0.13, 33.42], [4.13, 1.9, 31.6], [1.88, 4.15, 31.6], [8.0, 8.02, 31.55], [6.03, 6.04, 31.55], [4.02, 0.05, 31.39], [2.0, 5.99, 31.39], [0.03, 4.03, 31.39], [5.97, 2.01, 31.39], [4.0, 6.12, 31.32], [2.03, 7.92, 31.36], [6.1, 4.01, 31.32], [7.9, 2.05, 31.36], [3.95, 3.97, 31.26], [2.05, 2.07, 31.31], [6.02, 8.0, 31.2], [7.98, 6.04, 31.21], [7.99, 8.0, 29.57], [6.04, 6.05, 29.23], [2.04, 3.96, 29.37], [3.94, 2.06, 29.37], [3.98, 7.91, 29.44], [2.0, 6.14, 29.23], [6.12, 2.02, 29.23], [7.89, 3.99, 29.44], [4.0, 5.97, 29.24], [1.99, 0.03, 29.31], [0.02, 2.0, 29.32], [5.96, 4.01, 29.24], [5.97, 0.01, 29.05], [8.03, 5.99, 29.05], [1.86, 1.87, 29.09], [4.11, 4.13, 29.0], [0.1, 5.96, 27.17], [5.95, 0.11, 27.18], [4.0, 4.02, 27.1], [1.98, 2.0, 27.24], [0.02, 4.19, 26.49], [6.13, 1.96, 27.16], [4.18, 0.04, 26.49], [1.95, 6.15, 27.16], [0.02, 2.17, 26.79], [6.06, 3.94, 26.94], [2.16, 0.04, 26.8], [3.93, 6.07, 26.94], [7.86, 7.87, 26.47], [6.09, 6.11, 27.18], [2.04, 3.97, 26.72], [3.95, 2.06, 26.71]], "largest_force_eV_per_A": 0.022}, "run_times": ["structure search with the learned potential PET-MAD and D3 (216 atoms): 383 s on 16 vCPUs (AMD EPYC).", "r²SCAN+rVV10 potentials and edges of a bulk crystal in our DFT code, 2 runs (2 to 32 atoms): 4 to 9 s each on 16 vCPUs (AMD EPYC).", "HSE06 band edges of a bulk crystal in our DFT code (2 atoms): 10 s on 16 vCPUs (Intel Xeon).", "HSE06 band edges of a bulk crystal in our DFT code (32 atoms): 17 s on 60 vCPUs (AMD EPYC).", "r²SCAN+rVV10 relaxation of a slab in our DFT code, 3 runs (56 to 216 atoms): 31 to 553 s each on 16 vCPUs (AMD EPYC, Intel Xeon).", "r²SCAN+rVV10 single point of a slab in our DFT code, 3 runs (56 to 216 atoms): 37 to 757 s each on 16 vCPUs (AMD EPYC)."]}